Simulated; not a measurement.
{"material": "Pnma NiGe(101) on P-3m1 SrZn₂P₂(0001)", "family": "metals on semiconductors and insulators", "design": {"substrate": "SrZn2P2", "film": "NiGe", "fit": 1}, "method": "One abrupt interface between two stoichiometric slabs in vacuum, at 0 K, with the film strained to the substrate. Indices are on the axes of each space group's standard setting. Each crystal was relaxed beforehand in r²SCAN+rVV10 in VASP. The learned potential PET-MAD ranked its faces and endings, and with D3 chose the arrangement, and but for magnetic metals and some other magnets set the film's thinning and inner displacements and each slab's far face, which DFT holds as they are. r²SCAN+rVV10 in our DFT code (PAW, 480 eV, dipole correction) relaxed up to 6 Å on each side of the interface, and the same atoms of each slab alone, for up to three pairs of endings. The values are those of the pair with the highest work of separation less the cost of its two cuts, which is the potential's less what the bare slabs gain in DFT. Band edges are those of the unstrained bulk crystals in HSE06, plus any spin–orbit shift from r²SCAN in VASP, lined up by the atoms' potentials in each slab's middle, and followed to the interface along any field there.", "check_against_measurements": {"summary": "The barriers were compared with published measurements on 249 pairs, whatever face was measured and with a pair's two barriers related by its measured gap, and were 0.45 eV off for electrons and 0.53 for holes (root mean square), with the largest misses on wide gaps. Their differences between two substrates under one metal beat predicting none, though for electrons only narrowly without the gaps of over 5 eV, but those between two metals on one substrate didn't: they were 0.44 eV off against 0.38, though 70% of those measured at 0.2 eV or more had the right sign. The works were compared with those of 62 pairs, mostly from liquid drops on ceramics or glass and then raised by 28% (the median by which the solid metals' calculated surface energies exceed their liquids' measured surface tensions), and were 0.76 J/m² too high on average, most of all on nitrides, SiC and diamond, and their differences were worse than predicting none (1.04 against 0.54 J/m²). The dipole is unchecked. Where two metals' barriers were calculated to differ by 0.65 eV or more, the measured difference was typically a third of that, so a ranking of metals is the calculation's, and may not hold in real contacts. The 25 electron barriers that were calculated at 0.6 eV or less, with 1.5 eV or more for holes, were 0.5 eV too low on average. About a fifth of the library was added after this comparison: most of its magnets, ordered alloys and semimetals, every crystal of over 24 atoms, and those with Pr, Nd or a noble gas. Eleven electron barriers with those metals, seven of them Cr's, were then 0.77 eV off, or 0.43 without Cr on BN, which was 2.2 eV too low. Three more were stopped unfinished.", "properties": {"electron barrier": {"bar": "missed, with an error in a change of substrate of 0.63 eV, against a bar of 0.40 and 1.31 for predicting no change", "least_change_taken_as_resolved": "0.65 eV"}, "hole barrier": {"bar": "missed, with an error in a change of substrate of 0.80 eV, against a bar of 0.40 and 1.71 for predicting no change", "least_change_taken_as_resolved": "0.8 eV"}}, "failed": {"a barrier's change between two metals on one substrate": "an error of 0.44 eV, against a bar of 0.40 and 0.38 for predicting no change", "work of separation": "an error in a change of 1.04 J/m², against a bar of 0.45 and 0.54 for predicting no change"}}, "known_limit": "Against measurements of liquid metals on crystals with a gap, this method's works of separation did worse than predicting no change. They are those of ideal, clean faces, and can be many times the measured ones, above all on diamond, SiC and nitrides.", "warnings": ["Nothing tests how far the two crystals would react in time, or whether this interface could be grown. Other faces, endings or oxygen contents can give very different values."], "substrate": {"formula": "SrZn2P2", "space_group": "P-3m1", "lattice_lengths_A": [4.068, 4.068, 7.079], "face": "(0001)", "cells_in_the_ending": 1, "outer_planes_before_relaxing": "Zn, P at 0.7 Å, Sr at 2.6 Å", "on_the_relaxed_bare_face": "each element's outermost atom lies at a depth of 0.0 Å for Zn, 0.3 Å for P and 2.4 Å for Sr", "hse06_gap_eV": 1.45, "r2scan_rvv10_gap_without_spin_orbit_coupling_eV": 1.05, "spin_orbit_coupling_included": true, "bare_ionisation_energy_eV": 5.01, "bare_electron_affinity_eV": 3.57}, "film": {"formula": "NiGe", "space_group": "Pnma", "lattice_lengths_A": [5.315, 3.426, 5.777], "face": "(101)", "cells_in_the_ending": 1, "outer_planes_before_relaxing": "Ni₂Ge, Ge at 0.8 Å, Ge at 1.6 Å, Ni₂Ge at 2.4 Å", "on_the_relaxed_bare_face": "each element's outermost atom lies at a depth of 0.0 Å for Ge and 0.1 Å for Ni", "note": "The lattice lengths are the unstrained crystal's, and the bare levels the strained film's.", "bare_work_function_eV": 4.69}, "fit": "2 cells of NiGe(101) on 4 of SrZn₂P₂(0001), with [010] along [1-100], in 57.3 Å² and 128 atoms; the film is strained by +3.6% and +2.8% in the plane and −1.9% along its normal", "values": {"electron_barrier_eV": 0.54, "hole_barrier_eV": 0.9, "work_of_separation_J_per_m2": 1.61, "shortest_distance_across_A": 2.37, "interface_dipole_eV": 0.58}, "standard_errors": {}, "definitions": {"electron_barrier_eV": "The substrate's conduction edge less the Fermi level.", "hole_barrier_eV": "The Fermi level less the substrate's valence edge.", "work_of_separation_J_per_m2": "The energy to part the interface into two relaxed slabs, with the film still strained.", "shortest_distance_across_A": "The shortest distance between an atom of the substrate and one of the film.", "interface_dipole_eV": "How far joining raises the film's levels against the substrate's, from where a common vacuum level puts them."}, "search": ["the learned potential PET-MAD, with D3's dispersion, relaxed 32 placings of 2 pairs of endings, and has a work of separation of 1.70 J/m² for this one", "SrZn₂P₂ ends, before relaxing and in one cell of its face, in Zn, P at 0.7 Å, Sr at 2.6 Å", "NiGe ends, before relaxing and in one cell of its face, in Ni₂Ge, Ge at 0.8 Å, Ge at 1.6 Å, Ni₂Ge at 2.4 Å"], "other_endings": ["in the same DFT with NiGe ending in Ge, Ni₂Ge at 0.8 Å, Ni₂Ge at 2.3 Å, which ranks 0.36 J/m² behind: electron barrier 0.58 eV, hole barrier 0.87 eV, dipole +0.68 eV and work of separation 1.21 J/m², with a bare work function of 4.82 eV for NiGe and Ni–P nearest across (its joined cell's furthest atom, of Ge, moved 0.87 Å)"], "bonding": "shortest distance across 2.37 Å (Ni–P, the film's atom first); contacts within 1.17 times their covalent radii and 0.7 Å of both atoms' shortest: Ni–P 7.0 per nm² at 2.37–2.49 Å, Ni–Zn 10.5 per nm² at 2.37–2.67 Å, Ge–Zn 5.2 per nm² at 2.57–2.83 Å", "structure": {"cell_A": [[0.0, 7.046, 0.0], [-8.136, 0.0, 0.0], [0.0, 0.0, 51.2]], "symbols": "Zn P Sr P Zn Zn P Sr P Zn Zn P Sr P Zn Zn P Sr P Zn Zn P Sr P Zn Zn P Sr P Zn Zn P Sr P Zn Zn P Sr P Zn Zn P Sr P Zn Zn P Sr P Zn Zn P Sr P Zn Zn P Sr P Zn Zn P Sr P Zn Zn P Sr P Zn Zn P Sr P Zn Zn P Sr P Zn Ni Ni Ge Ge Ge Ge Ni Ni Ni Ni Ge Ge Ge Ge Ni Ni Ni Ni Ge Ge Ge Ge Ni Ni Ni Ni Ge Ge Ge Ge Ni Ni Ni Ni Ge Ge Ge Ge Ni Ni Ni Ni Ge Ge Ge Ge Ni Ni", "substrate_atoms": 80, "positions_from_the_learned_potential_A": [[-2.04, 1.18, 6.72], [-4.07, 2.35, 7.07], [-4.07, 0.0, 9.14], [-2.03, 1.17, 11.07], [-4.07, 2.35, 11.74], [-2.03, 1.17, 13.58], [-4.07, 2.35, 14.25], [-4.07, -0.0, 16.2], [-2.03, 1.17, 18.15], [-4.07, 2.35, 18.82], [-2.03, 1.17, 20.66], [-4.07, 2.35, 21.33], [-4.07, -0.0, 23.28], [-2.03, 1.17, 25.23], [-4.07, 2.35, 25.89], [-2.03, 1.17, 27.74], [-4.08, 2.35, 28.41], [-4.03, 0.01, 30.33], [-1.95, 1.07, 32.38], [-3.8, 2.48, 32.82], [-4.07, 4.7, 6.72], [-6.11, 5.87, 7.07], [-6.1, 3.52, 9.14], [-4.07, 4.7, 11.07], [-6.1, 5.87, 11.74], [-4.07, 4.7, 13.58], [-6.1, 5.87, 14.25], [-6.1, 3.52, 16.2], [-4.07, 4.7, 18.15], [-6.1, 5.87, 18.82], [-4.07, 4.7, 20.66], [-6.1, 5.87, 21.33], [-6.1, 3.52, 23.28], [-4.07, 4.7, 25.23], [-6.1, 5.87, 25.89], [-4.07, 4.7, 27.74], [-6.1, 5.88, 28.41], [-6.12, 3.53, 30.32], [-4.17, 4.83, 32.4], [-6.28, 5.88, 32.63], [-6.1, 1.18, 6.72], [-0.0, 2.35, 7.07], [-0.0, 0.0, 9.14], [-6.1, 1.17, 11.07], [-0.0, 2.35, 11.74], [-6.1, 1.17, 13.58], [-0.0, 2.35, 14.25], [0.0, 0.0, 16.2], [-6.1, 1.17, 18.15], [-0.0, 2.35, 18.82], [-6.1, 1.17, 20.66], [-0.0, 2.35, 21.33], [0.0, 0.0, 23.28], [-6.1, 1.17, 25.23], [-0.0, 2.35, 25.89], [-6.1, 1.17, 27.74], [-0.01, 2.34, 28.42], [-8.13, 7.03, 30.33], [-5.92, 1.29, 32.4], [-8.09, 2.18, 32.87], [-0.0, 4.7, 6.72], [-2.04, 5.87, 7.07], [-2.04, 3.52, 9.14], [-0.0, 4.7, 11.07], [-2.03, 5.87, 11.74], [-0.0, 4.7, 13.58], [-2.03, 5.87, 14.25], [-2.03, 3.52, 16.2], [-0.0, 4.7, 18.15], [-2.03, 5.87, 18.82], [-0.0, 4.7, 20.66], [-2.03, 5.87, 21.33], [-2.03, 3.52, 23.28], [-0.0, 4.7, 25.23], [-2.03, 5.87, 25.89], [-0.0, 4.7, 27.74], [-2.03, 5.86, 28.41], [-2.07, 3.51, 30.34], [-0.11, 4.57, 32.33], [-2.09, 5.75, 33.0], [-4.86, 5.55, 44.35], [-0.78, 3.79, 44.33], [-7.26, 5.55, 44.48], [-2.47, 5.55, 43.93], [-4.59, 3.79, 42.92], [-7.89, 3.78, 42.27], [-6.24, 5.54, 42.18], [-2.18, 3.79, 42.17], [-0.31, 5.55, 40.69], [-4.39, 3.79, 40.62], [-2.69, 5.55, 40.63], [-5.98, 5.55, 39.91], [-0.05, 3.79, 39.11], [-3.32, 3.78, 38.42], [-1.63, 5.55, 38.36], [-5.71, 3.78, 38.33], [-3.81, 5.48, 36.82], [-7.96, 3.85, 36.83], [-6.21, 5.56, 36.79], [-1.4, 5.59, 36.02], [-3.48, 3.69, 35.14], [-6.75, 3.77, 34.77], [-5.07, 5.46, 34.64], [-0.97, 3.88, 34.46], [-4.86, 2.03, 44.35], [-0.78, 0.26, 44.33], [-7.26, 2.03, 44.48], [-2.47, 2.02, 43.93], [-4.59, 0.26, 42.92], [-7.89, 0.26, 42.27], [-6.24, 2.02, 42.18], [-2.18, 0.26, 42.17], [-0.31, 2.02, 40.69], [-4.39, 0.26, 40.62], [-2.69, 2.02, 40.63], [-5.98, 2.02, 39.91], [-0.06, 0.26, 39.11], [-3.32, 0.24, 38.38], [-1.64, 2.03, 38.39], [-5.71, 0.27, 38.34], [-3.88, 2.03, 36.86], [-8.01, 0.27, 36.82], [-6.27, 2.0, 36.79], [-1.38, 2.14, 36.09], [-3.56, 0.26, 35.22], [-6.9, 0.17, 34.7], [-5.26, 1.87, 34.62], [-1.2, 0.43, 34.52]], "relaxed_positions_A": [[-2.04, 1.18, 6.72], [-4.07, 2.35, 7.07], [-4.07, 0.0, 9.14], [-2.03, 1.17, 11.07], [-4.07, 2.35, 11.74], [-2.03, 1.17, 13.58], [-4.07, 2.35, 14.25], [-4.07, 0.0, 16.2], [-2.03, 1.17, 18.15], [-4.07, 2.35, 18.82], [-2.03, 1.17, 20.66], [-4.07, 2.35, 21.33], [-4.07, 0.0, 23.28], [-2.03, 1.17, 25.23], [-4.07, 2.35, 25.89], [-2.03, 1.17, 27.74], [-4.07, 2.35, 28.4], [-4.03, 0.0, 30.34], [-1.96, 1.06, 32.35], [-3.82, 2.45, 32.83], [-4.07, 4.7, 6.72], [-6.11, 5.87, 7.07], [-6.1, 3.52, 9.14], [-4.07, 4.7, 11.07], [-6.1, 5.87, 11.74], [-4.07, 4.7, 13.58], [-6.1, 5.87, 14.25], [-6.1, 3.52, 16.2], [-4.07, 4.7, 18.15], [-6.1, 5.87, 18.82], [-4.07, 4.7, 20.66], [-6.1, 5.87, 21.33], [-6.1, 3.52, 23.28], [-4.07, 4.7, 25.23], [-6.1, 5.87, 25.89], [-4.07, 4.7, 27.74], [-6.1, 5.87, 28.41], [-6.12, 3.53, 30.33], [-4.16, 4.82, 32.43], [-6.28, 5.88, 32.65], [-6.1, 1.18, 6.72], [-0.0, 2.35, 7.07], [-0.0, 0.0, 9.14], [-6.1, 1.17, 11.07], [0.0, 2.35, 11.74], [-6.1, 1.17, 13.58], [0.0, 2.35, 14.25], [0.0, 0.0, 16.2], [-6.1, 1.17, 18.15], [0.0, 2.35, 18.82], [-6.1, 1.17, 20.66], [0.0, 2.35, 21.33], [0.0, 0.0, 23.28], [-6.1, 1.17, 25.23], [0.0, 2.35, 25.89], [-6.1, 1.17, 27.74], [-0.01, 2.34, 28.4], [-8.13, 7.04, 30.35], [-5.96, 1.29, 32.38], [-8.11, 2.19, 32.91], [-0.0, 4.7, 6.72], [-2.04, 5.87, 7.07], [-2.04, 3.52, 9.14], [-0.0, 4.7, 11.07], [-2.03, 5.87, 11.74], [0.0, 4.7, 13.58], [-2.03, 5.87, 14.25], [-2.03, 3.52, 16.2], [0.0, 4.7, 18.15], [-2.03, 5.87, 18.82], [0.0, 4.7, 20.66], [-2.03, 5.87, 21.33], [-2.03, 3.52, 23.28], [0.0, 4.7, 25.23], [-2.03, 5.87, 25.89], [0.0, 4.7, 27.74], [-2.03, 5.86, 28.4], [-2.06, 3.5, 30.36], [-0.11, 4.56, 32.31], [-2.06, 5.74, 33.01], [-4.81, 5.56, 44.36], [-0.73, 3.79, 44.34], [-7.21, 5.56, 44.49], [-2.42, 5.56, 43.95], [-4.54, 3.79, 42.94], [-7.83, 3.79, 42.28], [-6.18, 5.55, 42.19], [-2.12, 3.79, 42.18], [-0.25, 5.55, 40.7], [-4.34, 3.79, 40.63], [-2.64, 5.55, 40.64], [-5.92, 5.55, 39.92], [0.01, 3.8, 39.14], [-3.26, 3.79, 38.42], [-1.57, 5.56, 38.34], [-5.66, 3.79, 38.32], [-3.85, 5.5, 36.86], [-7.98, 3.86, 36.86], [-6.24, 5.57, 36.8], [-1.45, 5.61, 35.99], [-3.52, 3.68, 35.16], [-6.76, 3.79, 34.81], [-5.07, 5.47, 34.65], [-0.96, 3.89, 34.5], [-4.81, 2.03, 44.36], [-0.73, 0.27, 44.34], [-7.21, 2.03, 44.49], [-2.42, 2.03, 43.95], [-4.54, 0.27, 42.94], [-7.83, 0.27, 42.28], [-6.18, 2.03, 42.19], [-2.12, 0.27, 42.18], [-0.25, 2.03, 40.7], [-4.34, 0.27, 40.63], [-2.64, 2.03, 40.64], [-5.92, 2.03, 39.92], [0.01, 0.26, 39.14], [-3.26, 0.25, 38.39], [-1.57, 2.03, 38.38], [-5.64, 0.28, 38.34], [-3.93, 2.02, 36.91], [-8.04, 0.28, 36.86], [-6.31, 2.0, 36.78], [-1.44, 2.14, 36.07], [-3.58, 0.28, 35.24], [-6.94, 0.18, 34.74], [-5.28, 1.88, 34.62], [-1.2, 0.45, 34.52]], "largest_force_eV_per_A": 0.042}, "run_times": ["structure search with the learned potential PET-MAD and D3 (128 atoms): 276 s on 16 vCPUs (AMD EPYC).", "r²SCAN+rVV10 potentials and edges of a bulk crystal in our DFT code (5 atoms): 5 s on 16 vCPUs (AMD EPYC).", "HSE06 band edges of a bulk crystal in our DFT code (5 atoms): 10 s on 16 vCPUs (Intel Xeon).", "r²SCAN+rVV10 relaxation of a slab in our DFT code, 5 runs (48 to 128 atoms): 45 to 348 s each on 16 vCPUs (Intel Xeon).", "r²SCAN+rVV10 single point of a slab in our DFT code, 2 runs (128 atoms): 290 to 382 s each on 60 vCPUs (AMD EPYC).", "r²SCAN+rVV10 single point of a slab in our DFT code, 3 runs (48 to 80 atoms): 80 to 214 s each on 16 vCPUs (Intel Xeon)."]}